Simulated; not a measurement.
{"formula": "RaSr2O3", "space_group": "P-3m1", "property": "effective masses", "method": {"name": "r²SCAN without spin–orbit coupling or phonons, as the bare bands' conductivity masses, averaged over each edge's carriers at 300 K", "program": "The DFT code and BoltzTraP2 26.3.1"}, "notes": ["A carrier's mass is the harmonic mean over directions.", "The distance to the next band is the least at one k-point, among the states within 0.1 eV of the edge.", "Spin–orbit coupling on its heavy atoms can change the masses markedly.", "The remaining notes are on the crystal's structure and ground state.", "Nearly all the compounds of Ra from which the hull is built are copies of like elements' compounds, so a missing competing phase is likelier than usual.", "The gap in r²SCAN is typically 20 to 30% too narrow, by our tests."], "caution": "Some of these results are doubtful; see the notes after them.", "structure": {"cell": {"a": 3.769, "c": 9.33}, "sites": [["Ra", "1a", 0, 0, 0], ["Sr", "2d", "1/3", "2/3", 0.3438], ["O", "1b", 0, 0, 0.5], ["O", "2d", "1/3", "2/3", 0.8121]], "relaxed_in": "r²SCAN", "starting_structure": "a guess, made by putting other elements into another crystal's structure, with its cell estimated from like compounds, by learned potentials and a fit to DFT's volumes"}, "values": {"electron_mass_mₑ": 0.55, "electron_masses_by_direction_mₑ": {"in the ab plane": 0.5, "along c": 0.7}, "electron_density_of_states_mass_mₑ": 1.3, "effective_density_of_conduction_states_at_300_K_per_cm3": 3.7e+19, "conduction_bottom_at": "M", "distance_to_the_next_conduction_band_eV": 1.97, "hole_mass_mₑ": 3.0, "hole_masses_by_direction_mₑ": {"in the ab plane": 3.1, "along c": 2.9}, "hole_density_of_states_mass_mₑ": 6.9, "effective_density_of_valence_states_at_300_K_per_cm3": 4.5e+20, "valence_top_at": "M", "distance_to_the_next_valence_band_eV": 0.01}, "ground_state": {"method": "r²SCAN", "program": "dft", "energy_above_hull_meV_per_atom": 43, "magnetic_order": "none"}, "notes_on_the_results": {"on_the_method": {"known_error": "We have no test on bands as narrow as its holes', whose masses depend strongly on the functional, and whose real carriers often hop as small polarons, while in our tests the electrons' masses of 12 semiconductors were 8% off HSE06's."}}, "run_times": {"this_property": ["r²SCAN single point with band energies, 5 runs (6 atoms, 72 k-points): from 8 s (bands at 68 k-points) to 24 s (bands at 320 k-points) on 4 vCPUs (Intel Xeon), summing to 87 s.", "BoltzTraP2, band interpolation and Boltzmann transport (6 atoms, 6 bands, 566 irreducible k-points): 12 s on 4 vCPUs (AMD EPYC).", "Together these used 6.6 vCPU-minutes."]}}